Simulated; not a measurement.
{"material": "Pmc2₁ InGaN₂(100) [wurtzite (11-20)] on R-3m RbDyO₂(0001)", "family": "junctions of semiconductors and insulators", "design": {"substrate": "RbDyO2", "film": "InGaN2", "fit": 1}, "method": "One abrupt interface between two stoichiometric slabs in vacuum, at 0 K, with the film strained to the substrate. Indices are on the axes of each space group's standard setting. Each crystal was relaxed beforehand in r²SCAN+rVV10 in VASP. The learned potential PET-MAD ranked its faces and endings, and with D3 chose the arrangement, and but for magnetic metals and some other magnets set the film's thinning and inner displacements and each slab's far face, which DFT holds as they are. r²SCAN+rVV10 in our DFT code (PAW, 480 eV, dipole correction) relaxed up to 6 Å on each side of the interface, and the same atoms of each slab alone, for up to three pairs of endings. The values are those of the pair with the highest work of separation less the cost of its two cuts, which is the potential's less what the bare slabs gain in DFT. Band edges are those of the unstrained bulk crystals in HSE06, plus any spin–orbit shift from r²SCAN in VASP, lined up by the atoms' potentials in each slab's middle, and followed to the interface along any field there.", "check_against_measurements": {"summary": "The valence offsets were compared with published measurements on 103 pairs, whatever face was measured, and the conduction offsets on 40, many of them derived from measured gaps. They were 0.91 and 0.93 eV off (root mean square). Half of the valence offsets were within 0.38 eV, but 19 missed by over 1 eV, and the worst by 3.9 eV. Sorted afterwards, those with a face that is said to be made neutral by a partly filled plane, or with a warning of a field, did no better than predicting no change, and those with a gap of over 6 eV were about 1.2 eV off. The work and the dipole are unchecked. About a fifth of the library was added after this comparison: most of its magnets, ordered alloys and semimetals, every crystal of over 24 atoms, and those with Pr, Nd or a noble gas.", "properties": {"valence offset": {"bar": "missed, with a mean error in a change of 0.92 eV, against a bar of 0.35 and 1.76 for predicting no change", "least_change_taken_as_resolved": "0.95 eV"}, "conduction offset": {"bar": "missed, with a mean error in a change of 0.70 eV, against a bar of 0.35 and 1.42 for predicting no change", "least_change_taken_as_resolved": "0.95 eV"}}}, "known_limit": "Where our DFT code holds a lanthanide's 4f shell in the core, it uses pslibrary's PAW files with an added f projector. That projector was set by agreement with VASP, so a repeat in VASP isn't wholly independent.", "warnings": ["Under this face, InGaN₂'s ordered cell has planes with unlike shares of In and Ga, where a random alloy's are alike. So its bare levels and the values belong to this ordering and ending, and needn't be the alloy's.", "The 4f electrons of Dy are held in the core, as for a trivalent atom, by pslibrary's PAW files with an added f projector that was set by agreement with VASP.", "InGaN₂ is a small ordered cell, which stands for a crystal whose mixed atoms are usually disordered. Its gap and band edges may differ from a random one's by a few tenths of an eV.", "Nothing tests how far the two crystals would react in time, or whether this interface could be grown. Other faces, endings or oxygen contents can give very different values."], "caution": "Some of these results are doubtful; see the notes after them.", "substrate": {"formula": "RbDyO2", "space_group": "R-3m", "lattice_lengths_A": [3.466, 3.466, 19.428], "face": "(0001)", "cells_in_the_ending": 2, "outer_planes_before_relaxing": "Rb, O₂ at 2.1 Å", "on_the_relaxed_bare_face": "each element's outermost atom lies at a depth of 0.0 Å for Rb, 1.8 Å for O and 2.9 Å for Dy", "hse06_gap_eV": 5.04, "r2scan_rvv10_gap_without_spin_orbit_coupling_eV": 4.04, "spin_orbit_coupling_included": true, "bare_ionisation_energy_eV": 2.27, "bare_electron_affinity_eV": -2.76}, "film": {"formula": "InGaN2", "space_group": "Pmc2_1", "lattice_lengths_A": [3.341, 5.848, 5.45], "face": "(100)", "cells_in_the_ending": 1, "outer_planes_before_relaxing": "In₂N₂, Ga₂N₂ at 1.7 Å", "on_the_relaxed_bare_face": "each element's outermost atom lies at a depth of 0.0 Å for N, 0.1 Å for In and 1.6 Å for Ga", "note": "The lattice lengths are the unstrained crystal's, and the bare levels the strained film's.", "hse06_gap_eV": 1.59, "r2scan_rvv10_gap_without_spin_orbit_coupling_eV": 0.82, "spin_orbit_coupling_included": true, "bare_ionisation_energy_eV": 5.4, "bare_electron_affinity_eV": 3.8}, "fit": "2 cells of InGaN₂(100) on 6 of RbDyO₂(0001), with [010] along [1-100], in 62.4 Å² and 184 atoms; the film is strained by +2.7% and −4.6% in the plane and +0.7% along its normal", "values": {"valence_offset_eV": -1.21, "conduction_offset_eV": -4.66, "work_of_separation_J_per_m2": 0.37, "shortest_distance_across_A": 3.07, "interface_dipole_eV": 1.91, "alignment": "staggered (type II), with the lower conduction edge in InGaN₂ and the higher valence edge in RbDyO₂"}, "standard_errors": {"valence_offset_eV": 0.2, "conduction_offset_eV": 0.2, "interface_dipole_eV": 0.2}, "definitions": {"valence_offset_eV": "The film's valence edge less the substrate's.", "conduction_offset_eV": "The film's conduction edge less the substrate's.", "work_of_separation_J_per_m2": "The energy to part the interface into two relaxed slabs, with the film still strained.", "shortest_distance_across_A": "The shortest distance between an atom of the substrate and one of the film.", "interface_dipole_eV": "How far joining raises the film's levels against the substrate's, from where a common vacuum level puts them.", "standard_errors": "Rough allowances for tied endings, a field in a slab, charge in r²SCAN's bands or a semimetal's gap on the k-mesh. They aren't statistical, and leave out the method's own error."}, "search": ["the learned potential PET-MAD, with D3's dispersion, relaxed 32 placings of 2 pairs of endings, and has a work of separation of 0.48 J/m² for this one", "RbDyO₂(0001) is made neutral by a partly filled outer plane, and ends, before relaxing and in 2 cells of its face, in Rb, O₂ at 2.1 Å", "InGaN₂ ends, before relaxing and in one cell of its face, in In₂N₂, Ga₂N₂ at 1.7 Å", "InGaN₂'s indices are on its ordered cell's axes, and its (100) is the (11-20) face of its parent wurtzite", "the potential has no spin, and was given Y in place of Dy"], "other_endings": ["in the same DFT with InGaN₂ ending in Ga₂N₂, In₂N₂ at 1.7 Å, which ranks 0.02 J/m² behind: valence offset −1.37 eV, conduction offset −4.81 eV, dipole +3.10 eV and work of separation 0.35 J/m², with a bare ionisation energy of 6.74 eV for InGaN₂ and N–Rb nearest across (its joined cell's furthest atom, of Ga, moved 0.41 Å; less sure, for a field in a slab, charge in r²SCAN's own bands and states deep in a bare slab's gap)"], "bonding": "shortest distance across 3.07 Å (N–Rb, the film's atom first); contacts within 1.17 times their covalent radii and 0.7 Å of both atoms' shortest: N–Rb 4.8 per nm² at 3.07–3.24 Å, In–Rb 8.0 per nm² at 3.37–3.69 Å", "structure": {"cell_A": [[-5.2, -3.002, 0.0], [5.2, -9.006, 0.0], [0.0, 0.0, 57.6]], "symbols": "Rb O O Dy Dy O O Rb Rb O O Dy Dy O O Rb Rb O O Dy Dy O O Rb Rb O O Dy Dy O O Rb Rb O O Dy Dy O O Rb Rb O O Dy Dy O O Rb Rb O O Dy Dy O O Rb Rb O O Dy Dy O O Rb Rb O O Dy Dy O O Rb Ga Ga N N In In N N Ga Ga N N In In N N Ga Ga N N In In N N Ga Ga N N In In N N Ga Ga N N In In N N Ga Ga N N In In N N Ga Ga N N In In N N Ga Ga N N In In N N Ga Ga N N In In N N Ga Ga N N In In N N Ga Ga N N In In N N Ga Ga N N In In N N Ga Ga N N In In N N Ga Ga N N In In N N", "substrate_atoms": 72, "positions_from_the_learned_potential_A": [[-0.13, -6.08, 7.18], [-1.69, -6.98, 9.12], [1.66, -7.04, 9.01], [1.74, -5.0, 10.11], [-1.75, -5.01, 10.25], [0.02, -5.99, 11.37], [1.69, -3.02, 11.32], [1.73, -7.0, 13.42], [-1.73, -7.0, 13.42], [-0.0, -8.01, 15.51], [1.73, -5.0, 15.51], [-3.47, -6.0, 16.66], [-0.0, -6.0, 16.66], [-0.0, -4.0, 17.8], [-1.73, -7.0, 17.8], [1.73, -5.0, 19.9], [-0.0, -8.01, 19.9], [-0.02, -6.03, 21.86], [-1.7, -9.01, 21.91], [-1.73, -7.02, 23.17], [0.01, -4.0, 23.03], [1.7, -5.03, 24.12], [-1.67, -4.98, 24.22], [0.22, -5.9, 26.09], [-1.86, -3.08, 7.18], [-3.43, -3.98, 9.12], [-0.07, -4.04, 9.01], [0.01, -2.0, 10.11], [1.72, -11.01, 10.25], [-1.71, -2.99, 11.37], [5.16, -9.03, 11.32], [-0.0, -4.0, 13.42], [-3.47, -4.0, 13.42], [-1.73, -5.0, 15.51], [-0.0, -2.0, 15.51], [-5.2, -3.0, 16.66], [-1.73, -3.0, 16.66], [-1.73, -1.0, 17.8], [-3.47, -4.0, 17.8], [-0.0, -2.0, 19.9], [-1.73, -5.0, 19.9], [-1.76, -3.01, 21.89], [-3.44, -5.99, 21.91], [-3.48, -4.03, 23.18], [-1.72, -1.01, 23.08], [-0.03, -2.05, 24.17], [-3.43, -1.99, 24.27], [-1.68, -2.99, 26.11], [1.6, -9.08, 7.18], [0.04, -9.98, 9.12], [3.4, -10.04, 9.01], [3.47, -8.0, 10.11], [-0.02, -8.01, 10.25], [1.75, -8.99, 11.37], [3.43, -6.02, 11.32], [3.47, -10.01, 13.42], [-0.0, -10.01, 13.42], [-3.47, -2.0, 15.51], [3.47, -8.01, 15.51], [-1.73, -9.01, 16.66], [1.73, -9.01, 16.66], [1.73, -7.0, 17.8], [-0.0, -10.01, 17.8], [3.47, -8.01, 19.9], [-3.47, -2.0, 19.9], [1.72, -9.04, 21.89], [-5.18, -3.0, 21.94], [-0.02, -10.03, 23.17], [1.75, -7.02, 23.04], [3.41, -8.03, 24.18], [0.05, -7.98, 24.21], [1.69, -9.03, 26.14], [-1.76, -4.15, 50.08], [-1.8, -1.17, 50.08], [-1.01, -5.79, 50.42], [-0.76, -2.64, 50.42], [0.97, -11.44, 48.76], [0.55, -2.68, 48.76], [-3.05, -4.24, 48.65], [1.52, -4.6, 48.65], [-1.98, -4.2, 46.97], [-1.65, -1.01, 46.97], [-0.96, -5.83, 47.02], [-0.75, -2.7, 47.03], [-4.19, -2.44, 45.33], [0.53, -2.71, 45.33], [-3.05, -4.27, 45.33], [1.55, -4.61, 45.32], [-1.99, -4.21, 43.64], [-1.63, -0.99, 43.64], [-0.94, -5.81, 43.64], [-0.77, -2.71, 43.64], [-4.19, -2.44, 41.96], [0.53, -2.71, 41.96], [-3.05, -4.27, 41.96], [1.55, -4.61, 41.96], [-1.99, -4.21, 40.28], [-1.63, -0.99, 40.28], [-0.94, -5.81, 40.28], [-0.77, -2.71, 40.28], [-4.19, -2.44, 38.6], [0.53, -2.71, 38.6], [-3.05, -4.27, 38.6], [1.55, -4.61, 38.6], [-1.99, -4.21, 36.91], [-1.63, -0.99, 36.91], [-0.94, -5.81, 36.91], [-0.77, -2.71, 36.92], [-4.19, -2.44, 35.23], [0.53, -2.71, 35.23], [-3.05, -4.27, 35.23], [1.55, -4.61, 35.23], [-1.99, -4.21, 33.55], [-1.63, -0.99, 33.55], [-0.94, -5.81, 33.55], [-0.77, -2.71, 33.55], [-4.18, -2.44, 31.9], [0.53, -2.72, 31.89], [-3.04, -4.27, 31.86], [1.55, -4.62, 31.86], [-1.99, -4.22, 30.19], [-1.64, -1.01, 30.17], [-0.93, -5.81, 30.16], [-0.77, -2.72, 30.13], [-4.28, -2.64, 28.67], [0.71, -2.77, 28.64], [-3.02, -4.29, 28.53], [1.55, -4.67, 28.52], [0.84, -8.66, 50.08], [0.8, -5.68, 50.08], [1.59, -10.29, 50.42], [1.84, -7.14, 50.42], [-1.63, -6.94, 48.76], [3.15, -7.18, 48.76], [-0.45, -8.74, 48.65], [4.12, -9.1, 48.65], [0.62, -8.7, 46.97], [0.95, -5.51, 46.97], [1.64, -10.33, 47.02], [1.85, -7.21, 47.03], [-1.59, -6.94, 45.33], [3.13, -7.21, 45.33], [-0.45, -8.77, 45.33], [4.15, -9.11, 45.32], [0.61, -8.71, 43.64], [0.97, -5.49, 43.64], [1.66, -10.32, 43.64], [1.83, -7.21, 43.64], [-1.59, -6.94, 41.96], [3.13, -7.21, 41.96], [-0.45, -8.77, 41.96], [4.15, -9.11, 41.96], [0.61, -8.71, 40.28], [0.97, -5.49, 40.28], [1.66, -10.32, 40.28], [1.83, -7.21, 40.28], [-1.59, -6.94, 38.6], [3.13, -7.21, 38.6], [-0.45, -8.77, 38.6], [4.15, -9.11, 38.6], [0.61, -8.71, 36.91], [0.97, -5.49, 36.91], [1.66, -10.32, 36.91], [1.83, -7.21, 36.92], [-1.59, -6.94, 35.23], [3.13, -7.21, 35.23], [-0.45, -8.77, 35.23], [4.15, -9.11, 35.23], [0.61, -8.71, 33.55], [0.97, -5.49, 33.55], [1.66, -10.32, 33.55], [1.83, -7.21, 33.55], [-1.58, -6.95, 31.9], [3.14, -7.23, 31.89], [-0.44, -8.78, 31.86], [4.15, -9.13, 31.85], [0.61, -8.72, 30.18], [0.98, -5.51, 30.19], [1.66, -10.33, 30.14], [1.84, -7.23, 30.15], [-1.65, -7.11, 28.69], [3.32, -7.23, 28.65], [-0.4, -8.76, 28.5], [4.1, -9.16, 28.49]], "relaxed_positions_A": [[-0.13, -6.08, 7.18], [-1.69, -6.98, 9.12], [1.66, -7.04, 9.01], [1.74, -5.0, 10.11], [-1.75, -5.01, 10.25], [0.02, -5.99, 11.37], [1.69, -3.02, 11.32], [1.73, -7.0, 13.42], [-1.73, -7.0, 13.42], [0.0, -8.01, 15.51], [1.73, -5.0, 15.51], [-3.47, -6.0, 16.66], [0.0, -6.0, 16.66], [0.0, -4.0, 17.8], [-1.73, -7.0, 17.8], [1.73, -5.0, 19.9], [0.0, -8.01, 19.9], [-0.03, -6.02, 21.93], [-1.7, -9.0, 21.99], [-1.74, -7.01, 23.2], [0.0, -4.0, 23.04], [1.69, -5.03, 24.15], [-1.66, -4.97, 24.27], [0.26, -5.86, 26.08], [-1.86, -3.08, 7.18], [-3.43, -3.98, 9.12], [-0.07, -4.04, 9.01], [0.01, -2.0, 10.11], [1.72, -11.01, 10.25], [-1.71, -2.99, 11.37], [5.16, -9.03, 11.32], [0.0, -4.0, 13.42], [-3.47, -4.0, 13.42], [-1.73, -5.0, 15.51], [0.0, -2.0, 15.51], [-5.2, -3.0, 16.66], [-1.73, -3.0, 16.66], [-1.73, -1.0, 17.8], [-3.47, -4.0, 17.8], [0.0, -2.0, 19.9], [-1.73, -5.0, 19.9], [-1.77, -3.01, 21.95], [-3.43, -5.98, 21.99], [-3.48, -4.02, 23.2], [-1.73, -1.0, 23.08], [-0.04, -2.04, 24.18], [-3.42, -1.98, 24.3], [-1.66, -2.95, 26.1], [1.6, -9.08, 7.18], [0.04, -9.98, 9.12], [3.4, -10.04, 9.01], [3.47, -8.0, 10.11], [-0.02, -8.01, 10.25], [1.75, -8.99, 11.37], [3.43, -6.02, 11.32], [3.47, -10.01, 13.42], [0.0, -10.01, 13.42], [-3.47, -2.0, 15.51], [3.47, -8.01, 15.51], [-1.73, -9.01, 16.66], [1.73, -9.01, 16.66], [1.73, -7.0, 17.8], [0.0, -10.01, 17.8], [3.47, -8.01, 19.9], [-3.47, -2.0, 19.9], [1.71, -9.04, 21.95], [-5.18, -2.99, 22.01], [-0.03, -10.02, 23.2], [1.74, -7.01, 23.05], [3.4, -8.03, 24.2], [0.06, -7.97, 24.27], [1.72, -9.02, 26.11], [-1.75, -4.18, 50.1], [-1.78, -1.2, 50.1], [-0.99, -5.82, 50.45], [-0.74, -2.67, 50.44], [0.98, -11.47, 48.78], [0.57, -2.7, 48.78], [-3.04, -4.26, 48.67], [1.54, -4.62, 48.67], [-1.96, -4.23, 46.99], [-1.63, -1.03, 46.99], [-0.94, -5.85, 47.05], [-0.74, -2.73, 47.05], [-4.17, -2.47, 45.35], [0.54, -2.74, 45.35], [-3.04, -4.3, 45.35], [1.56, -4.64, 45.35], [-1.98, -4.24, 43.66], [-1.62, -1.02, 43.66], [-0.93, -5.84, 43.66], [-0.76, -2.74, 43.67], [-4.17, -2.47, 41.98], [0.54, -2.74, 41.98], [-3.04, -4.3, 41.98], [1.56, -4.64, 41.98], [-1.98, -4.24, 40.3], [-1.62, -1.02, 40.3], [-0.93, -5.84, 40.3], [-0.76, -2.74, 40.3], [-4.17, -2.47, 38.62], [0.54, -2.74, 38.62], [-3.04, -4.3, 38.62], [1.56, -4.64, 38.62], [-1.98, -4.24, 36.94], [-1.62, -1.02, 36.94], [-0.93, -5.84, 36.94], [-0.76, -2.74, 36.94], [-4.17, -2.47, 35.25], [0.54, -2.74, 35.25], [-3.04, -4.3, 35.25], [1.56, -4.64, 35.25], [-1.98, -4.24, 33.57], [-1.62, -1.02, 33.57], [-0.93, -5.84, 33.57], [-0.76, -2.74, 33.57], [-4.17, -2.46, 31.89], [0.54, -2.73, 31.89], [-3.03, -4.29, 31.91], [1.56, -4.63, 31.91], [-1.99, -4.22, 30.21], [-1.63, -1.01, 30.19], [-0.92, -5.82, 30.18], [-0.76, -2.73, 30.17], [-4.27, -2.59, 28.63], [0.7, -2.76, 28.63], [-3.03, -4.27, 28.57], [1.57, -4.65, 28.58], [0.85, -8.68, 50.1], [0.82, -5.7, 50.1], [1.61, -10.32, 50.45], [1.86, -7.17, 50.44], [-1.62, -6.97, 48.78], [3.17, -7.21, 48.78], [-0.44, -8.77, 48.67], [4.14, -9.13, 48.67], [0.64, -8.73, 46.99], [0.97, -5.54, 46.99], [1.66, -10.36, 47.05], [1.86, -7.23, 47.05], [-1.57, -6.97, 45.35], [3.14, -7.24, 45.35], [-0.44, -8.8, 45.35], [4.16, -9.14, 45.35], [0.62, -8.74, 43.66], [0.98, -5.52, 43.66], [1.67, -10.34, 43.66], [1.84, -7.24, 43.67], [-1.57, -6.97, 41.98], [3.14, -7.24, 41.98], [-0.44, -8.8, 41.98], [4.16, -9.14, 41.98], [0.62, -8.74, 40.3], [0.98, -5.52, 40.3], [1.67, -10.34, 40.3], [1.84, -7.24, 40.3], [-1.57, -6.97, 38.62], [3.14, -7.24, 38.62], [-0.44, -8.8, 38.62], [4.16, -9.14, 38.62], [0.62, -8.74, 36.94], [0.98, -5.52, 36.94], [1.67, -10.34, 36.94], [1.84, -7.24, 36.94], [-1.57, -6.97, 35.25], [3.14, -7.24, 35.25], [-0.44, -8.8, 35.25], [4.16, -9.14, 35.25], [0.62, -8.74, 33.57], [0.98, -5.52, 33.57], [1.67, -10.34, 33.57], [1.84, -7.24, 33.57], [-1.57, -6.96, 31.89], [3.14, -7.24, 31.9], [-0.43, -8.79, 31.9], [4.16, -9.15, 31.9], [0.61, -8.73, 30.2], [0.99, -5.51, 30.22], [1.67, -10.34, 30.17], [1.84, -7.23, 30.19], [-1.61, -7.06, 28.61], [3.28, -7.21, 28.63], [-0.4, -8.77, 28.56], [4.1, -9.14, 28.55]], "largest_force_eV_per_A": 0.051}, "notes_on_the_results": {"warnings": ["Alone, the slab of RbDyO₂ has states deep in its gap, as a face that isn't fully reconstructed does. Its bare levels, the dipole and the work may therefore be far from a real surface's, and so may the line-up where the crystals hardly bond.", "In r²SCAN's narrower gaps the two crystals' bands overlap, so charge that passes between them may make the offsets too small."]}, "run_times": ["structure search with the learned potential PET-MAD and D3 (184 atoms): 337 s on 16 vCPUs (AMD EPYC).", "r²SCAN+rVV10 potentials and edges of a bulk crystal in our DFT code, 2 runs (4 to 8 atoms): 4 to 6 s each on 16 vCPUs (AMD EPYC).", "HSE06 band edges of a bulk crystal in our DFT code (4 atoms): 16 s on 16 vCPUs (AMD EPYC).", "HSE06 band edges of a bulk crystal in our DFT code (8 atoms): 22 s on 16 vCPUs (AMD EPYC).", "r²SCAN+rVV10 relaxation of a slab in our DFT code, 4 runs (112 to 184 atoms): 149 to 1,327 s each on 16 vCPUs (Intel Xeon).", "r²SCAN+rVV10 single point of a slab in our DFT code, 5 runs (72 to 184 atoms): 21 to 548 s each on 16 vCPUs (Intel Xeon).", "r²SCAN+rVV10 relaxation of a slab in our DFT code (72 atoms): 228 s on 16 vCPUs (Intel Xeon)."]}